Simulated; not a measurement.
{"series": "Single impacts of Ar at 25 eV on bare faces of the class: layered, along the normal, aimed at a point 0.1 Å from the highest atom of the first element in the host's formula", "what_changes": "the material or face, and with it the cell", "about": "These values are gathered from the members' own records, and the series may have further members that aren't given here. A pair of members is compared in the methods that have both. The methods disagree on it if two put it in opposite orders, each by more than any stated margin, and it's otherwise too close to tell if one is within that margin. Signs are counted likewise. A percentage is null where the mean size is within the margin. Agreement between methods doesn't show that they're right.", "quantities": [{"quantity": "the share of its energy that the projectile takes away, in %", "methods_and_checks": [{"for": ["a free monolayer of h-BN", "a monolayer of MoS₂", "a monolayer of WSe₂", "a monolayer of WS₂"], "about": "Each value is from one trajectory of a neutral atom into a slab at rest, by Born–Oppenheimer dynamics in VASP in the functional that is named. It hasn't been checked against measurements. The periodic cells are small, which can change what leaves and the damage. Such cells were tested against much larger ones with Ar, on a learned potential. Where either cell lost an atom off its top, both lost as many in about 70%. The counts of broken bonds differed by 28% of their mean. Bonds are judged by distance."}, {"for": ["a free sheet of graphene"], "about": "Each value is from one trajectory of a neutral atom into a slab at rest, by Born–Oppenheimer dynamics in VASP in the functional that is named. In r²SCAN this method passed our check against measured scattering and trapping of noble gases on graphite, which doesn't test damage or sputtering. The periodic cells are small, which can change what leaves and the damage. Such cells were tested against much larger ones with Ar, on a learned potential. Where either cell lost an atom off its top, both lost as many in about 70%. The counts of broken bonds differed by 28% of their mean. Bonds are judged by distance."}], "members": [{"member": "a free monolayer of h-BN", "note": "In r²SCAN: The Ar is reflected, and keeps 0.83 eV (3.3% of its energy). Nothing else leaves within 194 fs. No bond is left broken or new.", "r²SCAN": 3.3}, {"member": "a free sheet of graphene", "note": "In r²SCAN: The Ar is reflected, and keeps 1.48 eV (5.9% of its energy). Nothing else leaves within 173 fs. No bond is left broken or new.", "r²SCAN": 5.9}, {"member": "a monolayer of MoS₂", "note": "In r²SCAN: The Ar is reflected, and keeps 4.62 eV (18.5% of its energy). Nothing else leaves within 396 fs. No bond is left broken or new.", "r²SCAN": 18.5}, {"member": "a monolayer of WSe₂", "note": "In r²SCAN: The Ar is reflected, and keeps 6.00 eV (24.0% of its energy). Nothing else leaves within 313 fs. No bond is left broken or new.", "r²SCAN": 24.0}, {"member": "a monolayer of WS₂", "note": "In r²SCAN: The Ar is reflected, and keeps 6.78 eV (27.1% of its energy). Nothing else leaves within 703 fs. An atom was still fast at the end, so the slab wasn't relaxed. Its own record lists a doubt.", "r²SCAN": 27.1}]}, {"quantity": "the projectile's greatest depth beneath the host's highest atom, in Å", "methods_and_checks": [{"for": ["a free monolayer of h-BN", "a monolayer of MoS₂", "a monolayer of WSe₂", "a monolayer of WS₂"], "about": "Each value is from one trajectory of a neutral atom into a slab at rest, by Born–Oppenheimer dynamics in VASP in the functional that is named. It hasn't been checked against measurements."}, {"for": ["a free sheet of graphene"], "about": "Each value is from one trajectory of a neutral atom into a slab at rest, by Born–Oppenheimer dynamics in VASP in the functional that is named. In r²SCAN this method passed our check against measured scattering and trapping of noble gases on graphite, which doesn't test damage or sputtering."}], "members": [{"member": "a free monolayer of h-BN", "r²SCAN": -0.87}, {"member": "a free sheet of graphene", "r²SCAN": -0.75}, {"member": "a monolayer of MoS₂", "r²SCAN": -0.16}, {"member": "a monolayer of WSe₂", "r²SCAN": -0.18}, {"member": "a monolayer of WS₂", "note": "Its own record lists a doubt.", "r²SCAN": -0.22}]}, {"quantity": "the greatest kinetic energy of any of the slab's atoms, in eV", "methods_and_checks": [{"for": ["a free monolayer of h-BN", "a monolayer of MoS₂", "a monolayer of WSe₂", "a monolayer of WS₂"], "about": "Each value is from one trajectory of a neutral atom into a slab at rest, by Born–Oppenheimer dynamics in VASP in the functional that is named. It hasn't been checked against measurements."}, {"for": ["a free sheet of graphene"], "about": "Each value is from one trajectory of a neutral atom into a slab at rest, by Born–Oppenheimer dynamics in VASP in the functional that is named. In r²SCAN this method passed our check against measured scattering and trapping of noble gases on graphite, which doesn't test damage or sputtering."}], "members": [{"member": "a free monolayer of h-BN", "r²SCAN": 5.27}, {"member": "a free sheet of graphene", "r²SCAN": 2.92}, {"member": "a monolayer of MoS₂", "r²SCAN": 4.29}, {"member": "a monolayer of WSe₂", "r²SCAN": 2.83}, {"member": "a monolayer of WS₂", "note": "Its own record lists a doubt.", "r²SCAN": 4.03}]}, {"quantity": "the potential energy at the step with the greatest force on the projectile, in eV", "methods_and_checks": ["Single points in VASP on structures from one r²SCAN trajectory for each member, counted from the slab at rest and the projectile far away. All the methods share those structures, and what an impact leaves is partly chance, so their agreement doesn't make a jump between members a trend. No such energy has been checked against a measurement."], "members": [{"member": "a free monolayer of h-BN", "r²SCAN": 13.38, "r²SCAN+rVV10": 13.24, "PBEsol": 12.49, "RPBE": 13.74}, {"member": "a free sheet of graphene", "r²SCAN": 12.49, "r²SCAN+rVV10": 12.33, "PBEsol": 11.63, "RPBE": 12.82}, {"member": "a monolayer of MoS₂", "r²SCAN": 17.53, "r²SCAN+rVV10": 17.33, "PBEsol": 16.02, "RPBE": 17.97}, {"member": "a monolayer of WSe₂", "r²SCAN": 17.21, "r²SCAN+rVV10": 17.0, "PBEsol": 15.81, "RPBE": 17.77}, {"member": "a monolayer of WS₂", "note": "Its own record lists a doubt.", "r²SCAN": 18.36, "r²SCAN+rVV10": 18.16, "PBEsol": 16.94, "RPBE": 18.96}], "agreement": {"margin": 0.2, "all methods": {"on_each_member's_sign": {"agree": 5, "disagree": 0}, "on_each_pair's_order": {"agree": 9, "disagree": 0, "too_close_to_tell": 1}}, "r²SCAN+rVV10 against r²SCAN": {"on_each_member's_sign": {"agree": 5, "disagree": 0}, "on_each_pair's_order": {"agree": 10, "disagree": 0}, "mean_difference": -0.182, "mean_absolute_difference_as_percent_of_the_mean_size": 1.2, "mean_absolute_difference_in_changes_between_members_as_percent_of_their_mean_size": 1.1}, "PBEsol against r²SCAN": {"on_each_member's_sign": {"agree": 5, "disagree": 0}, "on_each_pair's_order": {"agree": 10, "disagree": 0}, "mean_difference": -1.22, "mean_absolute_difference_as_percent_of_the_mean_size": 7.7, "mean_absolute_difference_in_changes_between_members_as_percent_of_their_mean_size": 11.5}, "RPBE against r²SCAN": {"on_each_member's_sign": {"agree": 5, "disagree": 0}, "on_each_pair's_order": {"agree": 9, "disagree": 0, "too_close_to_tell": 1}, "mean_difference": 0.458, "mean_absolute_difference_as_percent_of_the_mean_size": 2.9, "mean_absolute_difference_in_changes_between_members_as_percent_of_their_mean_size": 4.7}}}]}